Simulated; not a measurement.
{"material": "P2₁2₁2₁ BaSiO₃(001) on I-42d CuGaTe₂(110)", "family": "junctions of semiconductors and insulators", "design": {"substrate": "CuGaTe2", "film": "BaSiO3", "fit": 1}, "method": "One abrupt interface between two stoichiometric slabs in vacuum, at 0 K, with the film strained to the substrate. Indices are on the axes of each space group's standard setting. Each crystal was relaxed beforehand in r²SCAN+rVV10 in VASP. The learned potential PET-MAD ranked its faces and endings, and with D3 chose the arrangement, and but for magnetic metals and some other magnets set the film's thinning and inner displacements and each slab's far face, which DFT holds as they are. r²SCAN+rVV10 in our DFT code (PAW, 480 eV, dipole correction) relaxed up to 6 Å on each side of the interface, and the same atoms of each slab alone, for up to three pairs of endings. The values are those of the pair with the highest work of separation less the cost of its two cuts, which is the potential's less what the bare slabs gain in DFT. Band edges are those of the unstrained bulk crystals in HSE06, plus any spin–orbit shift from r²SCAN in VASP, lined up by the atoms' potentials in each slab's middle, and followed to the interface along any field there.", "check_against_measurements": {"summary": "The valence offsets were compared with published measurements on 103 pairs, whatever face was measured, and the conduction offsets on 40, many of them derived from measured gaps. They were 0.91 and 0.93 eV off (root mean square). Half of the valence offsets were within 0.38 eV, but 19 missed by over 1 eV, and the worst by 3.9 eV. Sorted afterwards, those with a face that is said to be made neutral by a partly filled plane, or with a warning of a field, did no better than predicting no change, and those with a gap of over 6 eV were about 1.2 eV off. The work and the dipole are unchecked. About a fifth of the library was added after this comparison: most of its magnets, ordered alloys and semimetals, every crystal of over 24 atoms, and those with Pr, Nd or a noble gas.", "properties": {"valence offset": {"bar": "missed, with a mean error in a change of 0.92 eV, against a bar of 0.35 and 1.76 for predicting no change", "least_change_taken_as_resolved": "0.95 eV"}, "conduction offset": {"bar": "missed, with a mean error in a change of 0.70 eV, against a bar of 0.35 and 1.42 for predicting no change", "least_change_taken_as_resolved": "0.95 eV"}}}, "known_limit": "Our DFT code often warns that a k-mesh, which is shifted off Γ, lacks the crystal's symmetry. For 107 bulk crystals with that warning, the HSE06 gaps were within 0.1 eV of VASP's. Its effect on the slabs is untested.", "warnings": ["Nothing tests how far the two crystals would react in time, or whether this interface could be grown. Other faces, endings or oxygen contents can give very different values."], "caution": "Some of these results are doubtful; see the notes after them.", "substrate": {"formula": "CuGaTe2", "space_group": "I-42d", "lattice_lengths_A": [6.003, 6.003, 11.971], "face": "(110)", "cells_in_the_ending": 1, "outer_planes_before_relaxing": "CuGaTe₂, CuGaTe₂ at 2.2 Å", "on_the_relaxed_bare_face": "each element's outermost atom lies at a depth of 0.0 Å for Te, 0.9 Å for Ga and 0.9 Å for Cu", "hse06_gap_eV": 1.2, "r2scan_rvv10_gap_without_spin_orbit_coupling_eV": 0.78, "spin_orbit_coupling_included": true, "bare_ionisation_energy_eV": 4.98, "bare_electron_affinity_eV": 3.78}, "film": {"formula": "BaSiO3", "space_group": "P2_12_12_1", "lattice_lengths_A": [4.569, 5.577, 12.419], "face": "(001)", "cells_in_the_ending": 1, "outer_planes_before_relaxing": "O, Ba at 0.3 Å, SiO at 1.0 Å, O at 1.5 Å", "on_the_relaxed_bare_face": "each element's outermost atom lies at a depth of 0.0 Å for O, 0.3 Å for Ba and 1.1 Å for Si", "note": "The lattice lengths are the unstrained crystal's, and the bare levels the strained film's.", "hse06_gap_eV": 6.46, "r2scan_rvv10_gap_without_spin_orbit_coupling_eV": 5.34, "spin_orbit_coupling_included": true, "bare_ionisation_energy_eV": 6.3, "bare_electron_affinity_eV": -0.16}, "fit": "4 cells of BaSiO₃(001) on 2 of CuGaTe₂(110), with [1-10] along [1-11], in 101.6 Å² and 208 atoms; the film is strained by +2.3% and −2.5% in the plane and +0.5% along its normal", "values": {"valence_offset_eV": -2.93, "conduction_offset_eV": 2.33, "work_of_separation_J_per_m2": 0.38, "shortest_distance_across_A": 1.92, "interface_dipole_eV": -1.61, "alignment": "straddling (type I), with the lower conduction edge in CuGaTe₂ and the higher valence edge in CuGaTe₂"}, "standard_errors": {}, "definitions": {"valence_offset_eV": "The film's valence edge less the substrate's.", "conduction_offset_eV": "The film's conduction edge less the substrate's.", "work_of_separation_J_per_m2": "The energy to part the interface into two relaxed slabs, with the film still strained.", "shortest_distance_across_A": "The shortest distance between an atom of the substrate and one of the film.", "interface_dipole_eV": "How far joining raises the film's levels against the substrate's, from where a common vacuum level puts them."}, "search": ["the learned potential PET-MAD, with D3's dispersion, relaxed 32 placings, and has a work of separation of 0.41 J/m² for this one", "CuGaTe₂ ends, before relaxing and in one cell of its face, in CuGaTe₂, CuGaTe₂ at 2.2 Å", "BaSiO₃ ends, before relaxing and in one cell of its face, in O, Ba at 0.3 Å, SiO at 1.0 Å, O at 1.5 Å", "BaSiO₃ is chiral, and the search may have laid it in either hand"], "other_endings": [], "bonding": "shortest distance across 1.92 Å (O–Ga, the film's atom first); contacts within 1.17 times their covalent radii and 0.7 Å of both atoms' shortest: O–Ga 1.0 per nm² at 1.92 Å, O–Cu 1.0 per nm² at 2.04 Å, Ba–Te 4.9 per nm² at 3.34–3.96 Å, Ba–Ga 1.0 per nm² at 3.91 Å", "structure": {"cell_A": [[7.338, 0.0, 0.0], [2.484, 13.85, 0.0], [0.0, 0.0, 53.76]], "symbols": "Te Cu Ga Te Te Cu Ga Te Te Cu Ga Te Te Cu Ga Te Te Cu Ga Te Te Cu Ga Te Te Cu Ga Te Te Cu Ga Te Te Cu Ga Te Te Cu Ga Te Te Cu Ga Te Te Cu Ga Te Te Cu Ga Te Te Cu Ga Te Te Cu Ga Te Te Cu Ga Te Te Cu Ga Te Te Cu Ga Te Te Cu Ga Te Te Cu Ga Te Te Cu Ga Te Te Cu Ga Te O Ba O Si O O Si O Ba O O Ba O Si O O Si O Ba O O Ba O Si O O Si O Ba O O Ba O Si O O Si O Ba O O Ba O Si O O Si O Ba O O Ba O Si O O Si O Ba O O Ba O Si O O Si O Ba O O Ba O Si O O Si O Ba O O Ba O Si O O Si O Ba O O Ba O Si O O Si O Ba O O Ba O Si O O Si O Ba O O Ba O Si O O Si O Ba O", "substrate_atoms": 88, "positions_from_the_learned_potential_A": [[7.25, 2.7, 6.85], [2.1, 3.82, 7.54], [6.86, 0.21, 7.51], [2.34, 6.11, 6.57], [3.66, 2.52, 9.02], [1.43, 6.84, 8.86], [6.1, 3.53, 9.05], [6.24, 6.15, 9.11], [2.49, 6.08, 11.1], [7.34, 0.01, 11.16], [2.46, 3.44, 11.16], [7.3, 2.58, 11.21], [6.1, 6.02, 13.24], [6.12, 3.46, 13.29], [3.67, -0.0, 13.29], [3.7, 2.64, 13.33], [7.37, 2.64, 15.36], [2.46, 3.46, 15.41], [0.0, 0.0, 15.41], [2.43, 6.02, 15.46], [3.65, 2.56, 17.48], [3.67, -0.0, 17.53], [6.12, 3.46, 17.53], [6.16, 6.1, 17.58], [2.49, 6.1, 19.6], [0.0, 0.0, 19.65], [2.46, 3.46, 19.65], [7.32, 2.56, 19.7], [6.1, 6.02, 21.73], [6.12, 3.46, 21.78], [3.67, -0.0, 21.78], [3.7, 2.64, 21.82], [7.33, 2.66, 23.87], [2.47, 3.38, 23.99], [7.34, 0.03, 23.87], [2.49, 5.95, 23.88], [3.5, 2.62, 26.22], [1.3, 6.69, 25.98], [5.96, 3.5, 25.99], [6.18, 6.12, 26.2], [2.63, 6.18, 28.06], [6.95, 0.15, 27.46], [2.08, 3.75, 28.45], [7.1, 2.56, 28.15], [4.82, 9.63, 6.85], [7.01, 10.75, 7.54], [4.43, 7.13, 7.51], [7.25, 13.03, 6.57], [8.57, 9.44, 9.02], [6.34, 13.76, 8.86], [3.67, 10.45, 9.05], [3.81, 13.07, 9.11], [7.4, 13.01, 11.1], [4.91, 6.94, 11.16], [7.37, 10.37, 11.16], [4.88, 9.5, 11.21], [3.68, 12.94, 13.24], [3.7, 10.39, 13.29], [8.58, 6.92, 13.29], [8.62, 9.56, 13.33], [4.95, 9.56, 15.36], [7.37, 10.39, 15.41], [4.91, 6.92, 15.41], [7.35, 12.94, 15.46], [8.56, 9.48, 17.48], [8.58, 6.92, 17.53], [3.7, 10.39, 17.53], [3.73, 13.02, 17.58], [7.4, 13.02, 19.6], [4.91, 6.92, 19.65], [7.37, 10.39, 19.65], [4.89, 9.48, 19.7], [3.68, 12.94, 21.73], [3.7, 10.39, 21.78], [8.58, 6.92, 21.78], [8.62, 9.56, 21.82], [4.98, 9.54, 23.82], [7.38, 10.4, 23.95], [4.96, 6.9, 23.97], [7.36, 12.97, 23.92], [8.71, 9.27, 25.83], [3.74, 0.1, 25.98], [3.74, 10.37, 25.99], [3.82, 13.01, 25.96], [7.27, 13.01, 28.12], [5.1, 7.0, 28.45], [7.08, 10.71, 27.14], [4.99, 9.59, 28.16], [4.27, 2.66, 47.19], [6.96, 1.93, 46.9], [6.52, 4.41, 46.36], [3.22, 2.17, 46.11], [7.71, 13.82, 45.72], [3.97, 1.94, 44.62], [5.14, 0.81, 44.29], [6.54, 1.59, 44.12], [5.95, 4.16, 43.44], [7.11, 13.78, 43.06], [5.27, 3.36, 41.03], [5.48, 0.58, 40.7], [2.93, 1.58, 40.08], [6.24, 3.8, 39.84], [7.23, 2.51, 39.46], [5.42, 4.0, 38.4], [7.33, 1.69, 38.01], [5.95, 0.92, 37.75], [3.47, 1.81, 37.17], [0.58, 2.58, 36.82], [3.92, 2.69, 34.84], [7.16, 1.95, 34.42], [6.37, 4.29, 33.67], [3.19, 2.18, 33.53], [5.41, 0.15, 33.4], [4.23, 2.16, 32.25], [5.26, 0.88, 31.89], [6.66, 1.58, 31.53], [5.65, 4.17, 30.94], [6.94, 13.77, 30.94], [1.22, 6.13, 47.19], [3.91, 5.39, 46.9], [3.47, 7.87, 46.36], [7.51, 5.63, 46.11], [2.18, 3.44, 45.72], [8.26, 5.41, 44.62], [2.1, 4.28, 44.29], [3.49, 5.06, 44.12], [2.9, 7.62, 43.44], [1.57, 3.4, 43.06], [2.23, 6.82, 41.03], [2.43, 4.04, 40.7], [7.22, 5.04, 40.08], [3.19, 7.26, 39.84], [4.18, 5.98, 39.46], [2.37, 7.46, 38.4], [4.28, 5.15, 38.01], [2.9, 4.38, 37.75], [7.76, 5.28, 37.17], [4.87, 6.04, 36.82], [8.36, 5.95, 34.56], [3.87, 5.4, 34.49], [3.32, 7.9, 33.92], [7.36, 5.5, 33.39], [2.08, 3.32, 33.01], [8.12, 5.21, 31.89], [2.15, 4.29, 31.68], [3.43, 5.23, 31.77], [2.65, 7.75, 31.02], [2.13, 3.37, 30.32], [5.51, 9.59, 47.19], [8.2, 8.85, 46.9], [7.76, 11.33, 46.36], [4.46, 9.1, 46.11], [6.47, 6.9, 45.72], [5.21, 8.87, 44.62], [6.39, 7.74, 44.29], [7.78, 8.52, 44.12], [7.19, 11.09, 43.44], [5.86, 6.86, 43.06], [6.52, 10.28, 41.03], [6.72, 7.51, 40.7], [4.18, 8.5, 40.08], [7.48, 10.73, 39.84], [8.47, 9.44, 39.46], [6.66, 10.92, 38.4], [8.57, 8.61, 38.01], [7.19, 7.85, 37.75], [4.72, 8.74, 37.17], [1.82, 9.5, 36.82], [5.45, 9.42, 34.7], [8.15, 8.84, 34.46], [7.76, 11.41, 33.83], [4.36, 9.06, 33.59], [6.32, 6.73, 32.98], [5.03, 8.77, 32.09], [6.21, 7.7, 31.62], [7.58, 8.51, 31.54], [7.2, 11.12, 31.02], [5.7, 6.85, 30.36], [2.47, 13.05, 47.19], [5.15, 12.31, 46.9], [2.23, 0.95, 46.36], [8.75, 12.56, 46.11], [3.42, 10.36, 45.72], [9.5, 12.33, 44.62], [3.34, 11.2, 44.29], [4.74, 11.98, 44.12], [1.66, 0.7, 43.44], [2.82, 10.32, 43.06], [3.47, 13.75, 41.03], [3.67, 10.97, 40.7], [8.47, 11.96, 40.08], [1.95, 0.34, 39.84], [5.42, 12.9, 39.46], [1.13, 0.53, 38.4], [5.52, 12.08, 38.01], [4.14, 11.31, 37.75], [9.01, 12.2, 37.17], [6.11, 12.97, 36.82], [2.47, 12.95, 34.85], [5.21, 12.29, 34.47], [2.29, 0.85, 33.6], [8.8, 12.62, 33.66], [3.44, 10.41, 33.29], [2.26, 12.46, 32.21], [3.28, 11.19, 31.8], [4.7, 11.87, 31.5], [1.78, 0.52, 30.91], [2.51, 10.3, 30.75]], "relaxed_positions_A": [[7.25, 2.7, 6.85], [2.1, 3.82, 7.54], [6.86, 0.21, 7.51], [2.34, 6.11, 6.57], [3.66, 2.52, 9.02], [1.43, 6.84, 8.86], [6.1, 3.53, 9.05], [6.24, 6.15, 9.11], [2.49, 6.08, 11.1], [7.34, 0.01, 11.16], [2.46, 3.44, 11.16], [7.3, 2.58, 11.21], [6.1, 6.02, 13.24], [6.12, 3.46, 13.29], [3.67, 0.0, 13.29], [3.7, 2.64, 13.33], [7.37, 2.64, 15.36], [2.46, 3.46, 15.41], [0.0, 0.0, 15.41], [2.43, 6.02, 15.46], [3.65, 2.56, 17.48], [3.67, 0.0, 17.53], [6.12, 3.46, 17.53], [6.16, 6.1, 17.58], [2.49, 6.1, 19.6], [0.0, 0.0, 19.65], [2.46, 3.46, 19.65], [7.32, 2.56, 19.7], [6.1, 6.02, 21.73], [6.12, 3.46, 21.78], [3.67, 0.0, 21.78], [3.7, 2.64, 21.82], [7.32, 2.66, 23.86], [2.45, 3.38, 23.98], [7.33, 0.03, 23.86], [2.49, 5.95, 23.88], [3.48, 2.61, 26.22], [1.27, 6.69, 25.95], [5.95, 3.48, 25.97], [6.17, 6.1, 26.21], [2.57, 6.2, 28.07], [6.96, 0.12, 27.46], [2.07, 3.75, 28.45], [7.09, 2.54, 28.14], [4.82, 9.63, 6.85], [7.01, 10.75, 7.54], [4.43, 7.13, 7.51], [7.25, 13.03, 6.57], [8.57, 9.44, 9.02], [6.34, 13.76, 8.86], [3.67, 10.45, 9.05], [3.81, 13.07, 9.11], [7.4, 13.01, 11.1], [4.91, 6.94, 11.16], [7.37, 10.37, 11.16], [4.88, 9.5, 11.21], [3.68, 12.94, 13.24], [3.7, 10.39, 13.29], [8.58, 6.92, 13.29], [8.62, 9.56, 13.33], [4.95, 9.56, 15.36], [7.37, 10.39, 15.41], [4.91, 6.92, 15.41], [7.35, 12.94, 15.46], [8.56, 9.48, 17.48], [8.58, 6.92, 17.53], [3.7, 10.39, 17.53], [3.73, 13.02, 17.58], [7.4, 13.02, 19.6], [4.91, 6.92, 19.65], [7.37, 10.39, 19.65], [4.89, 9.48, 19.7], [3.68, 12.94, 21.73], [3.7, 10.39, 21.78], [8.58, 6.92, 21.78], [8.62, 9.56, 21.82], [4.98, 9.53, 23.82], [7.38, 10.39, 23.93], [4.96, 6.89, 23.97], [7.35, 12.96, 23.92], [8.7, 9.26, 25.81], [3.72, 0.09, 25.97], [3.73, 10.37, 25.98], [3.81, 13.01, 25.96], [7.28, 13.0, 28.09], [5.08, 7.01, 28.44], [7.1, 10.68, 27.15], [4.97, 9.59, 28.15], [4.28, 2.67, 47.18], [6.97, 1.93, 46.89], [6.53, 4.41, 46.35], [3.23, 2.18, 46.1], [7.72, 13.83, 45.71], [3.98, 1.95, 44.61], [5.15, 0.82, 44.28], [6.55, 1.6, 44.11], [5.96, 4.17, 43.43], [7.12, 13.79, 43.05], [5.28, 3.36, 41.02], [5.49, 0.59, 40.69], [2.94, 1.58, 40.07], [6.25, 3.81, 39.83], [7.24, 2.52, 39.45], [5.43, 4.0, 38.39], [7.34, 1.69, 38.0], [5.96, 0.93, 37.74], [3.49, 1.82, 37.16], [0.59, 2.59, 36.81], [3.92, 2.7, 34.84], [7.16, 1.96, 34.4], [6.36, 4.3, 33.68], [3.18, 2.19, 33.53], [5.4, 0.16, 33.42], [4.21, 2.16, 32.24], [5.26, 0.89, 31.9], [6.65, 1.59, 31.56], [5.66, 4.19, 30.92], [6.93, 13.77, 30.95], [1.24, 6.13, 47.18], [3.92, 5.39, 46.89], [3.48, 7.88, 46.35], [7.52, 5.64, 46.1], [2.19, 3.44, 45.71], [8.27, 5.41, 44.61], [2.11, 4.28, 44.28], [3.5, 5.06, 44.11], [2.91, 7.63, 43.43], [1.58, 3.4, 43.05], [2.24, 6.83, 41.02], [2.44, 4.05, 40.69], [7.23, 5.04, 40.07], [3.2, 7.27, 39.83], [4.19, 5.98, 39.45], [2.38, 7.46, 38.39], [4.29, 5.16, 38.0], [2.91, 4.39, 37.74], [7.78, 5.28, 37.16], [4.88, 6.05, 36.81], [8.36, 5.96, 34.57], [3.88, 5.4, 34.47], [3.34, 7.9, 33.97], [7.36, 5.51, 33.4], [2.08, 3.35, 33.03], [8.12, 5.22, 31.91], [2.15, 4.3, 31.68], [3.43, 5.24, 31.77], [2.68, 7.77, 31.02], [2.11, 3.37, 30.34], [5.53, 9.59, 47.18], [8.21, 8.86, 46.89], [7.77, 11.34, 46.35], [4.48, 9.1, 46.1], [6.48, 6.9, 45.71], [5.22, 8.87, 44.61], [6.4, 7.74, 44.28], [7.79, 8.52, 44.11], [7.2, 11.09, 43.43], [5.87, 6.87, 43.05], [6.53, 10.29, 41.02], [6.73, 7.51, 40.69], [4.19, 8.51, 40.07], [7.49, 10.73, 39.83], [8.48, 9.44, 39.45], [6.67, 10.93, 38.39], [8.58, 8.62, 38.0], [7.2, 7.85, 37.74], [4.73, 8.74, 37.16], [1.83, 9.51, 36.81], [5.46, 9.46, 34.72], [8.16, 8.85, 34.45], [7.77, 11.42, 33.89], [4.37, 9.07, 33.62], [6.33, 6.76, 33.01], [5.04, 8.78, 32.12], [6.22, 7.71, 31.64], [7.59, 8.52, 31.55], [7.2, 11.12, 31.03], [5.68, 6.86, 30.39], [2.48, 13.06, 47.18], [5.16, 12.32, 46.89], [2.24, 0.95, 46.35], [8.77, 12.57, 46.1], [3.43, 10.37, 45.71], [9.51, 12.34, 44.61], [3.35, 11.21, 44.28], [4.75, 11.99, 44.11], [1.67, 0.71, 43.43], [2.83, 10.33, 43.05], [3.48, 13.75, 41.02], [3.68, 10.97, 40.69], [8.48, 11.97, 40.07], [1.96, 0.35, 39.83], [5.43, 12.91, 39.45], [1.14, 0.54, 38.39], [5.53, 12.08, 38.0], [4.15, 11.31, 37.74], [9.02, 12.21, 37.16], [6.12, 12.97, 36.81], [2.48, 12.99, 34.86], [5.21, 12.31, 34.45], [2.28, 0.87, 33.61], [8.79, 12.64, 33.69], [3.42, 10.41, 33.3], [2.25, 12.46, 32.24], [3.27, 11.2, 31.83], [4.69, 11.89, 31.55], [1.77, 0.53, 30.9], [2.51, 10.32, 30.77]], "largest_force_eV_per_A": 0.051}, "notes_on_the_results": {"warnings": ["The slab of BaSiO₃ carries a field, by which its levels are put 0.19 eV higher at the interface than in its middle. The values are less sure for that."]}, "run_times": ["structure search with the learned potential PET-MAD and D3 (208 atoms): 605 s on 16 vCPUs (AMD EPYC).", "r²SCAN+rVV10 potentials and edges of a bulk crystal in our DFT code, 2 runs (8 to 20 atoms): 8 to 14 s each on 16 vCPUs (AMD EPYC).", "HSE06 band edges of a bulk crystal in our DFT code, 2 runs (8 to 20 atoms): 12 to 24 s each on 16 vCPUs (AMD EPYC, Intel Xeon).", "r²SCAN+rVV10 relaxation of a slab in our DFT code, 3 runs (88 to 208 atoms): 67 to 4,452 s each on 16 vCPUs (AMD EPYC, Intel Xeon).", "r²SCAN+rVV10 single point of a slab in our DFT code, 3 runs (88 to 208 atoms): 84 to 645 s each on 16 vCPUs (AMD EPYC, Intel Xeon)."]}